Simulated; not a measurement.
{"property": "nucleation of a metal on a surface: a small cluster, flat against heaped", "metal": "Ag", "atoms": 6, "substrate": "Ru(0001), with a quarter layer of O in hcp hollows (2×2)", "series": ["Ag clusters on Ru(0001), with a quarter layer of O in hcp hollows (2×2), by the number of atoms", "Clusters of 6 atoms on Ru(0001), with a quarter layer of O in hcp hollows (2×2), by the metal", "Clusters of 6 Ag atoms, by the substrate"], "slab": "The slab was cut from the bulk crystal, with 4 atomic layers. The lowest 2 are held at the bulk's places. Its cell has 68 atoms.", "method": "Plane-wave PAW DFT, with a dipole correction, a 3×3 k-mesh and 0.15 eV of Gaussian smearing, from which the energies are extrapolated to none. r²SCAN+rVV10 (cutoff 570 eV) chose the structures. RPBE (510 eV) and PBEsol (510 eV) relaxed those again wherever they give a value, with no wider search. All are on r²SCAN+rVV10's lattice. In the DFT code each final energy had a search for lower electronic states with collinear spins, which doesn't try every magnetic order. There is no spin–orbit, zero-point or thermal term, and no vibrations were calculated. The free atom is in each method's lowest state, which needn't be the real atom's.", "search": "The learned potentials PET-MAD-S v1.6.0 and PET-OMat-S v1.0.0 (with D3) and a third one relaxed 490 random, grown and altered starts, and any that split or came within 4.3 Å of its periodic image was dropped. r²SCAN+rVV10 at 450 eV on a 2×2 k-mesh shifted off Γ began to relax 22 of their low structures, and went on with 6, of which 3 had the full settings. A potential also chose some of the relaxations' steps, but every structure here ends on DFT's own forces (at most 0.06 eV/Å, or 0.08 in the other relaxed methods).", "definitions": "A cluster is heaped if an atom sits on top of others, or stands over 1.2 Å above one and clearly further from the slab, so an upright one counts. Any other is called flat, and can be tilted, puckered or even three-dimensional. Either may be a saddle. One under which a bond of the slab has parted counts apart, as reacted. Reactions, alloying and defects weren't searched for. But for their difference, the energies are of the lower of flat and heaped, and a positive binding is a gain.", "known_errors": "This method missed our own marks against measurements. In r²SCAN+rVV10, dimers' binding on metals had a median error of 47% (0.09 eV; always guessing the measured median gives 34%), too strong in 6 of 14, with the right sign in 10 of 11 changes over 0.1 eV. Lone atoms' binding, nearly all on metals, had a median error of 26% (0.53 eV; always guessing the measured median gives 15%), too strong in 21 of 26, with the right sign in 48 of 62 changes over 0.1 eV. Whether the flat cluster of six is the lower gave the observed wetting in 50 of 59 pairs, and wrongly said 'wets' in 9 and 'does not wet' in 0, while guessing that metals alone are wetted gets 50. No nitride, silica or passivated face was among these. A search of twice the effort from another seed, on 25 random pairs of this sort, ended over 0.1 eV lower for 8 of 129 structures and as much higher for 1 (by at most 1.2 eV, or 11% of that one's binding against free atoms). It found 6 forms that the first hadn't, and missed 3. With a denser mesh (and a metal one layer thicker) or a wider sheet, the binding per atom of 12 clusters of four against free atoms moved by at most 0.09 eV (2%). Heaped less flat moved by at most 0.11 eV (10% of its mean size), but for one case whose new search missed the lowest heap, by 2.0 eV.", "doubts": ["Some of these results are doubtful; see the notes after them."], "energies_eV": {"heaped less flat, for the whole cluster (positive if flat is lower)": {"r²SCAN+rVV10": 0.29, "RPBE": -0.15, "PBEsol": 0.2}, "binding per atom, against lone adatoms": {"r²SCAN+rVV10": 0.2, "RPBE": 0.04, "PBEsol": 0.17}, "binding of the last atom, against a lone adatom": {"r²SCAN+rVV10": 0.23, "RPBE": 0.1, "PBEsol": 0.17}, "energy per atom over the bulk metal": {"r²SCAN+rVV10": 0.4, "RPBE": 0.29, "PBEsol": 0.4}, "binding per atom, against free atoms": {"r²SCAN+rVV10": 2.77, "RPBE": 1.73, "PBEsol": 2.69}, "binding against two clusters, of 4 and 2 atoms": {"r²SCAN+rVV10": 0.3, "RPBE": 0.03, "PBEsol": 0.26}, "binding against two clusters, of 3 and 3 atoms": {"r²SCAN+rVV10": -0.04, "RPBE": -0.13, "PBEsol": -0.08}}, "agreement_on_the_sign": {"heaped less flat, for the whole cluster (positive if flat is lower)": "the methods disagree", "binding per atom, against lone adatoms": "too close to tell, as a value is within 0.04 eV of zero"}, "structures_in_r²SCAN+rVV10": {"surface_cell_ang": [[10.79, 0.0], [-5.39, 9.34]], "flat": {"shape": "planar", "raised_atoms": 0, "distances_between_neighbours_ang": [2.7, 2.75, 2.76, 2.77, 2.79, 2.81, 2.82], "each_atom's_nearest_in_the_slab_ang": ["Ru 2.85, Ru 2.85, Ru 2.93, O 3.05, O 3.08", "Ru 2.79, Ru 2.79, Ru 2.80, O 3.00, O 3.02", "Ru 2.79, Ru 2.86, Ru 2.88, O 2.93, O 3.15", "Ru 2.75, Ru 2.79, Ru 2.81, O 2.82, O 3.04", "Ru 2.77, Ru 2.78, Ru 2.87, O 2.98", "Ru 2.78, Ru 2.79, Ru 2.86, O 2.95"], "heights_over_the_clean_slab's_highest_atom_but_H_ang": [1.28, 1.17, 1.23, 1.15, 1.19, 1.19], "largest_move_of_a_slab_atom_but_H_ang": 0.1, "bader_charge_e": 0.41, "atoms'_Hirshfeld_moments_muB": [0.0, 0.0, 0.0, 0.0, 0.0, 0.0], "moment_of_the_cell_muB": 0.0, "work_function_eV": 3.99, "binding_within_the_cluster_lifted_off_and_frozen_eV": 7.79, "binding_of_that_frozen_cluster_to_the_slab_eV": 8.86, "distance_to_its_periodic_image_ang": 4.5, "atoms_from_its_middle_ang": ["Ag -0.65 0.42 0.08", "Ag -2.12 -1.97 -0.03", "Ag 0.69 -2.03 0.03", "Ag 3.39 -2.02 -0.05", "Ag -2.04 2.80 -0.01", "Ag 0.73 2.80 -0.01"], "nearest_slab_atoms_ang": ["Ru 4.76 -2.60 -2.36", "Ru -2.07 4.31 -2.34", "Ru 0.78 4.30 -2.35", "Ru -3.37 2.08 -2.34", "Ru 2.06 2.09 -2.36", "Ru -0.67 -2.64 -2.33", "Ru -1.96 -0.38 -2.32", "Ru -3.36 -2.68 -2.44", "Ru 2.04 -2.68 -2.41", "Ru 3.48 -0.39 -2.34", "O 4.78 -4.20 -1.18", "Ru 0.64 -0.38 -2.33", "Ru -0.65 2.00 -2.38", "O -0.65 -4.34 -1.19", "O 2.12 0.49 -1.21", "O -3.45 0.46 -1.19"]}, "heaped": {"shape": "three-dimensional", "raised_atoms": 1, "distances_between_neighbours_ang": [2.7, 2.73, 2.73, 2.75, 2.75, 2.78, 2.84, 2.84, 2.88], "each_atom's_nearest_in_the_slab_ang": ["Ru 2.76, Ru 2.78, Ru 2.87, O 2.99, O 3.00", "Ru 2.80, Ru 2.81, Ru 2.83, O 2.98, O 3.03", "Ru 2.80, Ru 2.81, Ru 2.83, O 2.98, O 3.03", "Ru 2.87, Ru 2.87, Ru 2.91, O 3.07, O 3.07", "Ru 2.76, Ru 2.78, Ru 2.87, O 2.99, O 2.99", "O 4.56"], "heights_over_the_clean_slab's_highest_atom_but_H_ang": [1.19, 1.19, 1.19, 1.3, 1.19, 3.39], "largest_move_of_a_slab_atom_but_H_ang": 0.1, "bader_charge_e": 0.43, "atoms'_Hirshfeld_moments_muB": [0.0, 0.0, 0.0, 0.0, 0.0, 0.0], "moment_of_the_cell_muB": 0.0, "work_function_eV": 4.04, "binding_within_the_cluster_lifted_off_and_frozen_eV": 7.62, "binding_of_that_frozen_cluster_to_the_slab_eV": 8.74, "distance_to_its_periodic_image_ang": 5.2, "atoms_from_its_middle_ang": ["Ag 1.63 -2.55 -0.39", "Ag -2.57 -0.18 -0.38", "Ag -1.13 2.31 -0.38", "Ag 0.27 -0.15 -0.28", "Ag 3.02 -0.14 -0.38", "Ag -1.22 0.70 1.82"], "nearest_slab_atoms_ang": ["Ru 4.33 -0.86 -2.71", "Ru 2.91 -3.32 -2.71", "Ru 3.04 1.38 -2.72", "Ru 0.32 -3.32 -2.72", "Ru -2.40 1.38 -2.70", "Ru -1.09 3.74 -2.80", "Ru -3.79 -0.93 -2.80", "Ru -1.10 -0.86 -2.70", "Ru 0.20 1.38 -2.70", "Ru 1.60 -0.93 -2.75", "O -3.87 2.23 -1.56", "O 4.37 -2.52 -1.56", "O 1.66 2.26 -1.57", "O -1.12 -2.57 -1.57"]}}, "lone_adatom": {"binding_against_the_free_atom_eV": {"r²SCAN+rVV10": 2.58, "RPBE": 1.68, "PBEsol": 2.51}, "in_r²SCAN+rVV10": {"each_atom's_nearest_in_the_slab_ang": ["Ru 2.72, Ru 2.72, Ru 2.73"], "heights_over_the_clean_slab's_highest_atom_but_H_ang": [1.15], "largest_move_of_a_slab_atom_but_H_ang": 0.04, "bader_charge_e": 0.16, "atoms'_Hirshfeld_moments_muB": [0.0], "moment_of_the_cell_muB": 0.0, "work_function_eV": 4.58}}, "free_atom's_unpaired_electrons": {"r²SCAN+rVV10": 1.0, "RPBE": 1.0, "PBEsol": 1.0}, "bulk_metal_cohesive_energy_eV": {"r²SCAN+rVV10": 3.17, "RPBE": 2.02, "PBEsol": 3.09}, "clean_slab_in_r²SCAN+rVV10": {"work_function_eV": 5.3}, "other_runs": "Those of the lone adatom, the clean slab and the other references are in this pair's record of two atoms, and each smaller cluster's in its own.", "notes_on_the_results": {"doubts": ["With 5 and 6 Ag a learned potential gave a lower structure that came too near its periodic image, such as an endless chain, so a larger cell may hold a lower and longer shape.", "The clean slab is magnetic in r²SCAN+rVV10, which may be an artefact, and the energies there include whatever of that magnetism the metal quenches."]}, "run_times": ["relaxations with a learned potential, and not DFT, 5 runs (74 atoms): 1 to 17 s each on one shared H100.", "search for a cluster's structures on the learned potential PET-MAD-S v1.6.0 (74 atoms): 320 s on 8 vCPUs (Intel Xeon).", "search for a cluster's structures on the learned potential PET-OMat-S v1.0.0 (74 atoms): 163 s on 8 vCPUs (Intel Xeon).", "r²SCAN+rVV10 points of a first look at a cluster, in the DFT code, 11 runs (74 atoms): 83 to 424 s each on 8 vCPUs (AMD EPYC, AMD EPYC 9755, Intel Xeon).", "r²SCAN+rVV10 points of a first look at a cluster (first steps chosen on PET-MAD-S v1.6.0, corrected to them), in the DFT code, 6 runs (74 atoms): 110 to 266 s each on 8 vCPUs (AMD EPYC, AMD EPYC 9755, Intel Xeon).", "r²SCAN+rVV10 points of a first look at a cluster (first steps chosen on PET-OMat-S v1.0.0, corrected to them), in the DFT code, 5 runs (74 atoms): 76 to 259 s each on 8 vCPUs (AMD EPYC, Intel Xeon).", "r²SCAN+rVV10 points that relax a cluster, with the search for lower states, in the DFT code (74 atoms): 2,774 s on 16 vCPUs (Intel Xeon).", "r²SCAN+rVV10 points that relax a cluster, with the search for lower states (first steps chosen on PET-OMat-S v1.0.0, corrected to them), in the DFT code, 2 runs (74 atoms): 1,783 to 5,368 s each on 16 vCPUs (AMD EPYC, Intel Xeon).", "RPBE points that relax a cluster, with the search for lower states, in the DFT code (74 atoms): 412 s on 16 vCPUs (AMD EPYC).", "PBEsol points that relax a cluster, with the search for lower states, in the DFT code (74 atoms): 857 s on 16 vCPUs (AMD EPYC 9755).", "r²SCAN+rVV10 single points of a cluster lifted off its slab, with the search for lower states, in the DFT code, 2 runs (6 atoms): 144 to 287 s each on 8 vCPUs (Intel Xeon).", "RPBE points that relax a cluster, with the search for lower states (first steps chosen on PET-OMat-S v1.0.0, corrected to them), in the DFT code (74 atoms): 450 s on 16 vCPUs (Intel Xeon).", "PBEsol points that relax a cluster, with the search for lower states (first steps chosen on PET-OMat-S v1.0.0, corrected to them), in the DFT code (74 atoms): 489 s on 16 vCPUs (Intel Xeon 6975P-C)."]}